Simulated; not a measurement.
{"formula": "CsAc(SO4)2", "space_group": "P2_1/m", "property": "Bader charges", "method": {"name": "r²SCAN, with Bader's analysis of the density", "program": "our DFT code", "known_error": "In our tests on over 100 crystals, our DFT code's and VASP's mean charges of an element differed by 0.01 e in the median, and by about 0.3 e at most, in perchlorates, where our DFT code's match a calculation with all the electrons."}, "notes": ["A Bader charge is not an oxidation state: in a salt it's usually smaller, and in an alloy it also counts how the atoms share the space.", "Our own script averages the atoms' charges, and gives any maximum of the density on a bond between two like atoms of a non-metal or metalloid to those atoms.", "The values leave out spin–orbit coupling.", "The remaining notes are on the crystal's structure and ground state.", "The gap in r²SCAN is typically 20 to 30% too narrow, by our tests."], "values": {"mean_charges_e": {"Cs": 0.92, "Ac": 2.49, "S": 4.09, "O": -1.45}, "mean_basin_volumes_Å3": {"Cs": 34.4, "Ac": 21.3, "S": 3.4, "O": 16.5}}, "structure": {"cell": {"a": 7.467, "b": 5.541, "c": 9.753, "beta": 100.59}, "sites": [["Cs", "2e", 0.1887, 0.25, 0.1913], ["Ac", "2e", 0.3088, 0.25, 0.7222], ["S", "2e", 0.6894, 0.25, 0.0763], ["S", "2e", 0.7766, 0.25, 0.5694], ["O", "2e", 0.5646, 0.25, 0.9411], ["O", "2e", 0.5901, 0.25, 0.1959], ["O", "2e", 0.6228, 0.25, 0.6464], ["O", "2e", 0.9494, 0.25, 0.6719], ["O", "4f", 0.1952, 0.5303, 0.9103], ["O", "4f", 0.2333, 0.5309, 0.5174]], "relaxed_in": "r²SCAN", "starting_structure": "a guess, made by putting other elements into another crystal's structure, and relaxing or resizing it with learned potentials"}, "ground_state": {"method": "r²SCAN", "program": "our DFT code", "energy_above_hull_meV_per_atom": 0, "magnetic_order": "none"}, "notes_on_the_results": {"notes": ["The remaining notes are on the crystal's structure and ground state.", "The crystal's relaxation began in space group P-1 with 24 atoms in the primitive cell, and ended within 0.03 Å of the higher symmetry of space group P2_1/m."]}, "run_times": {"this_property": ["Our DFT code, r²SCAN single point with Bader charges (24 atoms, 96 k-points): 16 s on 16 vCPUs (AMD EPYC)."]}}